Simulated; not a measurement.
{"reaction": "InCl3 + CH3C(O)OH → In(CH3C(O)O)Cl2 + HCl", "what": "Protolysis in the gas: the CH3C(O)O of CH3C(O)OH takes the place of Cl on In, and that leaves with its H.", "abbreviations": {"CH3C(O)O": "acetate"}, "about": "One reaction of two uncharged molecules in the gas. The first is a precursor for atomic layer or chemical vapour deposition, a fragment of one or the product of its earlier exchanges, and the other a co-reactant, etchant, by-product or radical that it may meet. Such reactions run where doses overlap, and are only analogues of those on a surface. The reaction was listed by rule, so the same pair may react faster in another way, and its molecules may never have been made. Each is taken as a monomer, though some, such as BH3 and many of Al's, dimerise. Formulas show which atoms are joined, and no multiple bonds.", "method": {"program": "PySCF 2.15.1, in Gaussian basis sets with density fitting. Elements beyond Kr have scalar-relativistic core potentials, and lighter ones no relativity.", "search": "The learned potential OrbMol-v2 searched each molecule's shapes, conformers and spins. It sought the path from random guesses with the bonds half made, and by drawing the free molecules together, and followed each saddle down on both sides. Isomers of one complex are taken to interconvert freely.", "structures": "The lowest few forms of each molecule and the lowest path's saddles were relaxed in ωB97X-D3(BJ), in def2-TZVP with def2-SVP on C and H. So were that path's intermediates, and the reactants' complex and the deepest one where the potential binds them by over 34 kJ/mol, in one whole spin. That functional also gave the harmonic vibrations (by finite differences), the dipoles, the Mayer bond orders and the Hirshfeld charges, whose free atoms are spherical, spin-restricted Hartree–Fock ones.", "energies": "Single points on those structures in def2-TZVPD, with no counterpoise correction. ωB97M-V is the main method, and each molecule has the spin that is lowest in it. Open shells are unrestricted, and so is a singlet saddle, pair's complex or molecule with a partly filled d shell, where ωB97X-D3(BJ) finds that lower. Those states were tested for stability only in that functional, from which the others start. The d⁰ molecules of Cr, Ru and Os were tested too, unless a doubt says otherwise, but are taken as open shells only where all four functionals prefer that by 8 kJ/mol or more, since exact exchange favours it. Other singlet molecules are restricted and untested. r²SCAN has no exact exchange, and usually puts barriers too low. Spin–orbit coupling is left out, but for the levels of free O, OH and halogen atoms, which are from separate first-order PBE0 runs in our DFT code.", "CCSD(T)": "On restricted Hartree–Fock orbitals with a frozen core, in def2-TZVPP, plus MP2's change on going to def2-QZVPP. It isn't extrapolated to a complete basis. Transition metals' outer s and p shells, and the d shells of Ga to Br and In to I, are correlated in these valence bases with no counterpoise correction, which overbinds their saddles and complexes (by up to 26 kJ/mol, or 39%, in a few tests in MP2).", "thermal_terms": "Ideal gases at 1 bar, of rigid rotors with unscaled harmonic vibrations, each in one conformer. The entropy of modes under about 100 cm⁻¹ is damped by Grimme's formula. All the methods share these terms.", "rates": "Transition-state theory from the free reactants over each saddle, with Eckart's tunnelling. That is in series with their meeting, as hard spheres 5 Å across, and with the products' parting, by detailed balance with such a meeting (or for a single product, with its falling apart at kT/h). They're forward rates, in the limit of high pressure, with any complex in a steady state. An error of 10 kJ/mol changes one eightfold at 300 °C. The shared entropies' error can be tenfold too, and isn't in the spread."}, "known_errors": ["Against measurements on small molecules, ωB97M-V missed three of our five marks. Its reaction enthalpies are off by 7 kJ/mol on average (8%) in 27 cases with no transition metal, which passed, and by 20 (24%) in 14 with one, which missed. Its 16 rates of abstraction are off threefold on average, which passed. Its 12 other rates are off twentyfold, and their changes between like cases by 106%, which missed. The worst are its only two of transition metals: Ti(NMe2)4 with NH3 is ten million times too slow, for no known reason, and Fe(CO)4 with H2, which changes spin, 20,000 times too fast. Its 20 activation energies are off by 7 kJ/mol (42%), which missed. In that order CCSD(T), which lacks that Ti case, is off by 6%, 16%, elevenfold, eightfold and 21%. Four more cases have no calculated rate. Nearly all the rates are of silanes and germanes, and none is of Mo, W, Ru, Rh or Ir, nor of an exchange between centres, a silylation, an addition to an oxo or a transfer of O.", "In 47 random cases with a rate, most of them small, a separate search from other random starts gave one over ten times higher in 1 (2%), by 300,000 times, and over ten times lower in 2.", "DFT refines only the potential's lowest saddle for a stage, unless that fails. "], "molecules": {"InCl3": {"spin": "singlet", "reacting_bonds": ["In–Cl 2.28 Å, order 1.06"], "charges_e": ["In +0.67"], "dipole_D": 0.01, "symmetry_number": 6}, "CH3C(O)OH": {"spin": "singlet", "reacting_bonds": ["H–O 0.97 Å, order 0.95"], "dipole_D": 1.77, "symmetry_number": 1}, "In(CH3C(O)O)Cl2": {"spin": "singlet", "reacting_bonds": ["In–O 2.16 Å, order 0.51; summed over that group's 2 donor atoms, 1.01"], "charges_e": ["In +0.69"], "dipole_D": 3.58, "symmetry_number": 2}, "HCl": {"spin": "singlet", "reacting_bonds": ["H–Cl 1.28 Å, order 0.99"], "dipole_D": 1.26, "symmetry_number": 1}}, "reaction_enthalpy_at_298_K_kJ_mol": {"ωB97M-V": -10.0, "PW6B95-D3(BJ)": -5.5, "PBE0-D3(BJ)": -2.6, "r²SCAN-D4": -12.2, "CCSD(T)": -18.9, "range": "16.3 kJ/mol, 166% of their mean size", "signs": "agree"}, "of_which_zero_point_kJ_mol": -11.6, "reaction_entropy_at_298_K_J_mol_K": -26.6, "ωB97M-V_reaction_free_energy_at_1_bar_kJ_mol": {"100 °C": 0.3, "200 °C": 3.2, "300 °C": 6.1, "400 °C": 8.9}, "paths": [{"whole_spin": "singlet", "tries": 192, "path": "The lowest found. A lower one may exist.", "stages": [{"saddle_between": "the reactants' complex and the products' complex, by descents in DFT", "imaginary_mode_cm-1": "142i", "enthalpy_over_the_free_reactants_at_298_K_kJ_mol": {"ωB97M-V": -12.3, "PW6B95-D3(BJ)": -5.3, "PBE0-D3(BJ)": -8.3, "r²SCAN-D4": -20.0, "CCSD(T)": -18.4, "range": "14.7 kJ/mol, 114% of their mean size", "signs": "agree"}, "of_which_zero_point_kJ_mol": -7.9, "entropy_at_298_K_J_mol_K": -160.3, "parting": ["In–Cl 2.68 Å, order 0.38", "H–O 1.75 Å, order 0.05"], "forming": ["In–O 2.09 Å, order 0.60; summed over that group's 2 donor atoms, 0.83", "H–Cl 1.32 Å, order 0.87"], "charge_on_the_first_reactants_atoms_e": 0.1, "structure_Å": "In 0.00 0.00 0.00; Cl 1.89 -0.46 1.22; Cl -2.12 -0.16 0.87; Cl 0.02 2.68 -0.09; C 1.00 -0.42 -4.04; H 0.05 -0.63 -4.55; H 1.56 0.37 -4.56; H 1.59 -1.35 -4.05; C 0.74 -0.04 -2.61; O -0.04 -0.81 -1.93; O 1.27 0.96 -2.08; H 0.73 2.33 -1.14"}], "lowest_complexes_found": [{"what": "the reactants' complex", "enthalpy_over_the_free_reactants_at_298_K_kJ_mol": {"ωB97M-V": -108.9, "PW6B95-D3(BJ)": -99.9, "PBE0-D3(BJ)": -107.1, "r²SCAN-D4": -111.9, "range": "12.0 kJ/mol, 11% of their mean size", "signs": "agree"}, "entropy_at_298_K_J_mol_K": -155.7, "parting": ["In–Cl 2.36 Å, order 0.82", "H–O 0.99 Å, order 0.87"], "forming": ["In–O 2.20 Å, order 0.36", "H–Cl 2.08 Å, order 0.16"], "charge_on_the_first_reactants_atoms_e": -0.19}]}], "rates": {"°C": [100, 200, 300, 400], "log10_rate_constant_cm3_per_molecule_and_s": {"ωB97M-V": [-13.2, -13.4, -13.5, -13.6], "PW6B95-D3(BJ)": [-14.1, -14.2, -14.2, -14.2], "PBE0-D3(BJ)": [-13.7, -13.9, -13.9, -13.9], "r²SCAN-D4": [-12.1, -12.6, -12.8, -13.0], "CCSD(T)": [-12.3, -12.7, -13.0, -13.1], "range": [2.0, 1.6, 1.4, 1.2]}, "ωB97M-V_log10_chance_per_collision": [-3.7, -4.0, -4.1, -4.2], "ωB97M-V_limited_at_300_°C_by": "a saddle", "ωB97M-V_tunnelling_factor_at_the_highest_saddle": [1.0, 1.0, 1.0, 1.0]}, "doubts": ["Some of these results are doubtful; see the notes after them."], "notes_on_the_results": {"doubts": ["Its highest saddle lies below the free reactants in electronic energy, where transition-state theory overstates the rate. No barrier was sought on the way into the complex before it."]}, "run_times": ["search over shapes, conformers and spins, with the learned potential OrbMol-v2, 4 runs (2 to 10 atoms): 10 to 34 s each on 4 vCPUs (AMD EPYC).", "ωB97X-D3(BJ) relaxations and vibrations, and single points in four functionals, in PySCF, 2 runs (4 to 10 atoms): 74 to 465 s each on 8 vCPUs (AMD EPYC).", "ωB97X-D3(BJ) relaxations and vibrations, and single points in four functionals, in PySCF, 2 runs (2 to 8 atoms): 8 to 142 s each on 4 vCPUs (AMD EPYC).", "search for a reaction's path, with the learned potential OrbMol-v2, 2 runs (12 atoms): 166 to 346 s each on 16 vCPUs (AMD EPYC, Intel Xeon).", "ωB97X-D3(BJ) saddle search and vibrations, and single points in four functionals, in PySCF (12 atoms): 2,030 s on 8 vCPUs (AMD EPYC).", "ωB97X-D3(BJ) relaxation of a complex, its vibrations, and single points in four functionals, in PySCF (12 atoms): 668 s on 8 vCPUs (AMD EPYC).", "CCSD(T) in a triple-zeta basis, and MP2 in that and a quadruple-zeta one, in PySCF, 2 runs (10 to 12 atoms): 901 to 4,626 s each on 16 vCPUs (AMD EPYC).", "CCSD(T) in a triple-zeta basis, and MP2 in that and a quadruple-zeta one, in PySCF, 2 runs (4 to 8 atoms): 94 to 120 s each on 8 vCPUs (AMD EPYC).", "CCSD(T) in a triple-zeta basis, and MP2 in that and a quadruple-zeta one, in PySCF (2 atoms): 4 s on 4 vCPUs (AMD EPYC)."]}